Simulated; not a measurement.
{"formula": "Ti3TaRu4", "space_group": "I4/mmm", "property": "Bader charges", "method": {"name": "r²SCAN, with Bader's analysis of the density", "program": "our DFT code", "known_error": "In our tests on over 100 crystals, our DFT code's and VASP's mean charges of an element differed by 0.01 e in the median, and by about 0.3 e at most, in perchlorates, where our DFT code's match a calculation with all the electrons."}, "notes": ["A Bader charge is not an oxidation state: in a salt it's usually smaller, and in an alloy it also counts how the atoms share the space.", "Our own script averages the atoms' charges, and gives any maximum of the density on a bond between two like atoms of a non-metal or metalloid to those atoms.", "Electrons between the atoms, as in an electride, count as an atom's unless the density has a maximum there.", "The values leave out spin–orbit coupling."], "caution": "The crystal's structure or ground state is in some doubt; see the notes after the results.", "values": {"mean_charges_e": {"Ti": 1.45, "Ta": 1.18, "Ru": -1.39}, "mean_basin_volumes_Å3": {"Ti": 9.2, "Ta": 13.3, "Ru": 19.3}}, "structure": {"cell": {"a": 4.368, "c": 12.356}, "sites": [["Ti", "2a", 0, 0, 0], ["Ti", "4e", 0, 0, 0.2489], ["Ta", "2b", 0, 0, 0.5], ["Ru", "8g", 0, 0.5, 0.1261]], "relaxed_in": "r²SCAN", "starting_structure": "a guess, made by putting other elements into another crystal's structure, and relaxing or resizing it with learned potentials"}, "ground_state": {"method": "r²SCAN", "program": "our DFT code", "energy_above_hull_meV_per_atom": 1, "magnetic_order": "none"}, "notes_on_the_results": {"notes": ["The remaining notes are on the crystal's structure and ground state.", "Learned potentials relaxed some other structures of this formula and put them higher, and DFT didn't calculate them, so one may still be lower."]}, "run_times": {"this_property": ["Our DFT code, r²SCAN single point with Bader charges (8 atoms, 800 k-points): 24 s on 4 vCPUs (AMD EPYC)."]}}